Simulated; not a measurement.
{"formula": "SrPd4Si12", "space_group": "Im-3", "property": "Bader charges", "method": {"name": "r²SCAN, with Bader's analysis of the density", "program": "our DFT code", "known_error": "In our tests on over 100 crystals, our DFT code's and VASP's mean charges of an element differed by 0.01 e in the median, and by about 0.3 e at most, in perchlorates, where our DFT code's match a calculation with all the electrons."}, "notes": ["A Bader charge is not an oxidation state: in a salt it's usually smaller, and in an alloy it also counts how the atoms share the space.", "Our own script averages the atoms' charges, and gives any maximum of the density on a bond between two like atoms of a non-metal or metalloid to those atoms.", "Electrons between the atoms, as in an electride, count as an atom's unless the density has a maximum there."], "values": {"mean_charges_e": {"Sr": 1.39, "Pd": -1.07, "Si": 0.24}, "mean_basin_volumes_Å3": {"Sr": 17.6, "Pd": 20.2, "Si": 16.4}}, "structure": {"cell": {"a": 8.395}, "sites": [["Sr", "2a", 0, 0, 0], ["Pd", "8c", 0.25, 0.25, 0.25], ["Si", "24g", 0, 0.1487, 0.3595]], "relaxed_in": "r²SCAN", "starting_structure": "a guess, made by putting other elements into a known structure and scaling its cell"}, "ground_state": {"method": "r²SCAN", "program": "our DFT code", "energy_above_hull_meV_per_atom": 193, "magnetic_order": "none"}, "run_times": {"this_property": ["Our DFT code, r²SCAN single point with Bader charges (17 atoms, 7×7×7 k-mesh): 25 s on 4 vCPUs (AMD EPYC)."]}}